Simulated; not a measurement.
{"title": "Diffusion of F through TiAl, as an interstitial", "series": ["F in intermetallic compounds, between the sites", "Light impurities in TiAl, between the sites"], "method": "Plane-wave PAW DFT in VASP 6.6.1, in a neutral periodic cell of the ideal crystal, of fixed size, with no spin–orbit coupling. The supercells have no spin, though PBEsol tested the guest's main structures for a moment. The learned potentials PET-MAD-S 1.6 and PET-OMat-S 1.0 proposed structures and shaped the optimiser's steps, and give none of the values. r²SCAN relaxed them with quicker settings: a coarse 2×2×2 k-mesh, a smearing of 0.2 eV, a cutoff of 400 eV, and softer PAW datasets, some with fewer semicore shells. Those also gave the guest's force constants, by central differences with the host held still. Its final energies are single points at 500 eV, with the recommended or harder datasets, on a 5×5×4 mesh in the coarse mesh's density (Harris's energy), extrapolated from a smearing of 0.1 eV to none. For those each structure was given any symmetry that it had within 0.1 Å, and stretched to those datasets' lattice, which was relaxed at 800 eV. r²SCAN+rVV10, PBEsol and RPBE gave single points at those structures on the coarse mesh, stretched to each one's own lattice (for r²SCAN+rVV10 only to first order, by the pressure), and take r²SCAN's correction for the mesh and its force constants. Each relaxed its own gases and elements.", "search": "Between them the potentials found 9 forms and tried 105 paths. r²SCAN's runs on those that could matter numbered 10 for single points, 2 for relaxations and 3 for searches for saddles. Each new saddle that converged was followed down to its ends. Twenty random cases were searched again, harder and from another seed but with the same potentials. They gave no path that was over 0.02 eV (1%) lower. The guest may push out a host atom that stays near, but the crystal has no other defect. In a real film, grain boundaries are often much faster than the lattice.", "definitions": "A migration barrier is the highest saddle of the lowest path found on which the guest can travel without end in those directions, over its lowest form. Directions are on the conventional cell's three axes. The diffusivity is a lone interstitial's, from harmonic transition-state theory for each hop found, summed over the crystal's network of them. It counts only the guest's own vibrations, and leaves out the host's, tunnelling, recrossing, expansion, melting and changes of phase. The theory fails where a barrier is under a few kT, and an error of 0.1 eV is 0.75 decades at 400 °C. The activation energy and D₀ are those of the tangent to ln D against 1/kT. The permeability is the interstitials' steady flux times a film's thickness, with 1 bar of each named gas on one side and no guest on the other. It assumes a dilute solution, surfaces in equilibrium with the gases, and that no compound of the guest forms, so under a reactive gas it's only a coefficient, to be scaled down to the guest's real activity. A relaxation volume is the defect's swelling of the crystal at a fixed shape: the rise in the cell's pressure times its volume, over the bulk modulus for an even scaling of the perfect crystal. A free crystal's can differ much where the crystal is anisotropic or its atoms shift under pressure, and a small one even in sign. The strain energy is roughly what the even swelling would release, and hasn't been taken off.", "known_errors": "We found no sound measurement for this sort of guest and host, so these values are unchecked. In tests, a still finer mesh moved barriers by up to 0.04 eV (3%) in eight cases, harder datasets at 600 eV by up to 0.01 eV (1%) in six, and a self-consistent density by as much in five. The fine mesh's own correction can be 0.2 eV (about 10%), so the path that the coarse one chose may not be quite the lowest. The cell's size wasn't tested. Relaxation volumes come from the coarse mesh, and were up to 12% off for five interstitials, and probably about 20% for copper's vacancy, though one doubtful test gave 50%. A hop that seemed to lie well under the highest had only one single point, which can miss its top.", "doubts": ["In tests with spin in another program, r²SCAN gave this crystal moments, alone or around a vacancy, which are probably an error of that functional. These runs leave them out."], "host": {"name": "TiAl", "structure": "CuAu type", "space_group": "P4/mmm (123)", "r²SCAN lattice constants, Å": [2.812, 2.812, 4.065], "r²SCAN bulk modulus, under a uniform stretch with no relaxation, GPa": 121, "supercell": "96 sites, about 11 Å or more from their images", "formation energy, eV per atom": {"r²SCAN": -0.45, "r²SCAN+rVV10": -0.45, "PBEsol": -0.41, "RPBE": -0.4}, "r²SCAN mean Bader charges, e": {"Ti": 0.76, "Al": -0.76}}, "traps": "In r²SCAN, the Al vacancy binds this guest by 2.01 eV. In r²SCAN, the Ti vacancy binds this guest by 1.06 eV. That vacancy isn't a plain one: with the guest a host atom takes another element's site. Such traps lower the effective diffusivity, but not the steady permeation by interstitials.", "values": {"migration barrier in all three dimensions, eV": {"static": {"r²SCAN": 0.7, "r²SCAN+rVV10": 0.72, "PBEsol": 0.65, "RPBE": 0.54}, "with zero-point energies": {"r²SCAN": 0.68, "r²SCAN+rVV10": 0.7, "PBEsol": 0.64, "RPBE": 0.53}}, "agreement": "r²SCAN, r²SCAN+rVV10, PBEsol and RPBE put the lowest static barrier from 0.54 to 0.72 eV, a spread of 26% of r²SCAN's value.", "diffusivity in the fastest direction": {"direction, in r²SCAN at 400 °C": "along [0 0 1]", "log₁₀ D, with D in m²/s": {"100 °C": {"r²SCAN": -15.3, "r²SCAN+rVV10": -15.6, "PBEsol": -14.7, "RPBE": -13.2}, "400 °C": {"r²SCAN": -11.1, "r²SCAN+rVV10": -11.3, "PBEsol": -10.8, "RPBE": -10.0}, "800 °C": {"r²SCAN": -9.2, "r²SCAN+rVV10": -9.3, "PBEsol": -9.0, "RPBE": -8.5}}, "activation energy at 400 °C, eV": {"r²SCAN": 0.69, "r²SCAN+rVV10": 0.71, "PBEsol": 0.64, "RPBE": 0.53}, "log₁₀ D₀ at 400 °C, with D₀ in m²/s": {"r²SCAN": -6.0, "r²SCAN+rVV10": -6.0, "PBEsol": -6.0, "RPBE": -6.0}}, "diffusivity in the slowest direction": {"direction, in r²SCAN at 400 °C": "within the (0 0 1) plane", "log₁₀ D, with D in m²/s": {"100 °C": {"r²SCAN": -16.0, "r²SCAN+rVV10": -16.2, "PBEsol": -15.3, "RPBE": -13.8}, "400 °C": {"r²SCAN": -11.8, "r²SCAN+rVV10": -11.9, "PBEsol": -11.4, "RPBE": -10.6}, "800 °C": {"r²SCAN": -9.8, "r²SCAN+rVV10": -9.9, "PBEsol": -9.6, "RPBE": -9.1}}, "activation energy at 400 °C, eV": {"r²SCAN": 0.7, "r²SCAN+rVV10": 0.72, "PBEsol": 0.65, "RPBE": 0.54}, "log₁₀ D₀ at 400 °C, with D₀ in m²/s": {"r²SCAN": -6.5, "r²SCAN+rVV10": -6.5, "PBEsol": -6.5, "RPBE": -6.5}}, "log₁₀ of the permeability in the fastest direction, in atoms m⁻¹ s⁻¹": {"under F₂": {"100 °C": {"r²SCAN": 36.7, "r²SCAN+rVV10": 37.5, "PBEsol": 35.0, "RPBE": 30.3}, "400 °C": {"r²SCAN": 28.6, "r²SCAN+rVV10": 29.1, "PBEsol": 27.6, "RPBE": 25.0}, "800 °C": {"r²SCAN": 24.8, "r²SCAN+rVV10": 25.2, "PBEsol": 24.3, "RPBE": 22.6}}, "under HF and H₂": {"100 °C": {"r²SCAN": -0.8, "r²SCAN+rVV10": 0.2, "PBEsol": -2.1, "RPBE": -5.4}, "400 °C": {"r²SCAN": 7.7, "r²SCAN+rVV10": 8.2, "PBEsol": 6.9, "RPBE": 5.1}, "800 °C": {"r²SCAN": 11.6, "r²SCAN+rVV10": 12.0, "PBEsol": 11.2, "RPBE": 10.0}}}}, "the lowest form, in r²SCAN": {"form": "The guest lies 1.4 Å from the nearest site, which is one of Al.", "guest's nearest atoms' distances, Å": {"Al": [1.81], "Ti": [2.17, 2.17, 2.17, 2.17]}, "guest's Bader charge, e": -0.99, "guest's Bader volume, Å³": 9.2, "quanta of the guest's vibrations, meV": [39, 39, 55], "relaxation volume, Å³": 9.2, "strain energy of the fixed cell, eV": 0.02, "atoms around the guest (x y z from it, Å)": "Al 0.00 0.00 -1.81; Ti -1.46 1.46 0.68; Ti -1.46 -1.46 0.68; Ti 1.46 1.46 0.68; Ti 1.46 -1.46 0.68; Al 0.00 0.00 2.78; Al -2.84 0.00 -1.44; Al 2.84 0.00 -1.44; Al 0.00 2.84 -1.44; Al 0.00 -2.84 -1.44"}, "the highest saddle for travel in all three dimensions, in r²SCAN": {"on a hop in which": "the guest moves 1.58 Å", "form": "The guest lies 1.37 Å from the nearest site, which is one of Al.", "guest's nearest atoms' distances, Å": {"Al": [1.76], "Ti": [2.02, 2.02]}, "guest's Bader charge, e": -0.99, "guest's Bader volume, Å³": 9.6, "quanta of the guest's vibrations across the path, meV": [40, 68], "relaxation volume, Å³": 12.9, "strain energy of the fixed cell, eV": 0.04, "atoms around the guest (x y z from it, Å)": "Al 1.02 0.00 -1.44; Ti -0.65 1.51 1.17; Ti -0.65 -1.51 1.17; Al -2.09 0.00 -1.14; Ti 2.29 1.45 1.00; Ti 2.29 -1.45 1.00; Al 0.88 0.00 3.01; Al 0.87 2.83 -1.10; Al 0.87 -2.83 -1.10"}, "path": {"about": "These hops can be repeated without end, with any steps between forms that differ by under 0.35 Å, which are taken to have no barrier and aren't listed. Energies here are r²SCAN's with the quicker settings, which can be 0.1 eV or more off, over form A, which is the lowest. A form with no energy wasn't fully relaxed in DFT, and its shape may be a learned potential's.", "forms": {"A": {"energy, eV": 0.0, "form": "The guest lies 1.4 Å from the nearest site, which is one of Al.", "guest's nearest atoms' distances, Å": {"Al": [1.81], "Ti": [2.17, 2.17, 2.17, 2.17]}}, "B": {"energy, eV": 0.19, "form": "The guest lies 1.56 Å from the nearest site, which is one of Al.", "guest's nearest atoms' distances, Å": {"Al": [1.85, 1.85], "Ti": [2.1, 2.1]}}}, "hops": [{"from": "A", "to": "B", "in which": "the guest moves 1.58 Å", "top, eV": 0.67}, {"from": "B", "to": "A", "in which": "the guest moves 1.58 Å", "top, eV": 0.67}]}, "run_times": ["a perfect crystal, relaxed in r²SCAN in VASP, 4 runs (1 to 2 atoms): 39 to 251 s each on 32 vCPUs (AMD EPYC).", "a perfect crystal, relaxed in PBEsol in VASP, 3 runs (1 to 2 atoms): 27 to 151 s each on 32 vCPUs (AMD EPYC, Intel Xeon).", "a perfect crystal, relaxed in RPBE in VASP, 3 runs (1 to 2 atoms): 27 to 138 s each on 32 vCPUs (AMD EPYC).", "a perfect crystal, relaxed in r²SCAN+rVV10 in VASP, 3 runs (1 to 2 atoms): 52 to 262 s each on 32 vCPUs (AMD EPYC).", "a reference gas, relaxed in r²SCAN in VASP, with its vibrations, 3 runs (2 atoms): 197 to 355 s each on 16 vCPUs (AMD EPYC, Intel Xeon).", "a reference gas, relaxed in PBEsol in VASP, with its vibrations, 3 runs (2 atoms): 142 to 195 s each on 16 vCPUs (AMD EPYC, Intel Xeon).", "a reference gas, relaxed in RPBE in VASP, with its vibrations, 3 runs (2 atoms): 90 to 153 s each on 16 vCPUs (AMD EPYC).", "a reference gas, relaxed in r²SCAN+rVV10 in VASP, with its vibrations, 3 runs (2 atoms): 550 to 829 s each on 16 vCPUs (AMD EPYC).", "single points in r²SCAN and r²SCAN+rVV10 in VASP, with Bader charges by critic2, and r²SCAN's levels on the fine mesh, 5 runs (96 to 97 atoms): 2,918 to 6,951 s each on 32 vCPUs (AMD EPYC, Intel Xeon).", "a PBEsol single point in VASP, on the coarse mesh, 5 runs (96 to 97 atoms): 408 to 648 s each on 16 vCPUs (AMD EPYC, Intel Xeon).", "a RPBE single point in VASP, on the coarse mesh, 5 runs (96 to 97 atoms): 539 to 665 s each on 16 vCPUs (AMD EPYC).", "a search for forms and paths with the learned potential PET-MAD-S 1.6, which only proposes structures (97 atoms): 1,086 s on 8 vCPUs (AMD EPYC).", "a search for forms and paths with the learned potential PET-OMat-S 1.0, which only proposes structures (97 atoms): 491 s on 8 vCPUs (AMD EPYC).", "the choice of the next runs, with any further paths from the learned potential PET-MAD-S 1.6, 4 runs: 2 to 3 s each on 4 vCPUs (AMD EPYC, Intel Xeon).", "a r²SCAN single point in VASP, to screen a proposed structure, 10 runs (97 atoms): 550 to 989 s each on 16 vCPUs (AMD EPYC, Intel Xeon).", "a r²SCAN relaxation in VASP, with the guest's force constants, 2 runs (97 atoms): 1,716 to 1,848 s each on 32 vCPUs (AMD EPYC).", "a r²SCAN search for a saddle in VASP, with the guest's force constants and a descent to its ends, 3 runs (97 atoms): 2,127 to 3,931 s each on 32 vCPUs (AMD EPYC, Intel Xeon).", "PBEsol single points in VASP, with and without spin, 2 runs (97 atoms): 1,003 to 1,320 s each on 16 vCPUs (AMD EPYC)."]}